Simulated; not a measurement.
{"film": "amorphous InGaZnO₄ of low density (5.24 g/cm³)", "defect": "one added O", "series": "Added O atoms in amorphous InGaZnO₄ of low density (5.24 g/cm³), from site to site", "method": "Plane-wave PAW DFT in our DFT code, at the one k-point (¼, ¼, ¼) and at the film's own fixed lattice. r²SCAN found the structures, with the middle of a smooth cutoff at 330 eV in the searches and then at 540 eV. HSE06, DD-PBE0 and HISS are single points at those structures, at 510 eV. DD-PBE0 has 1/ε∞ = 0.307 of exact exchange, by the film's calculated ε∞, and HISS is a double range-separated hybrid. An even number of electrons was relaxed without spin, and then tested for a lower magnetic state in r²SCAN, but in the hybrids only at a peroxide's saddles with a narrow gap. \"HSE06, relaxed\" is no single point, but has each structure converged again in HSE06. At each charge DFT relaxed starting structures about the site. Where a first round of those gave a form of the wanted sort, with an even number of electrons, a learned potential proposed more. The lowest form of that sort was taken, which needn't be the lowest in the cell. Where hops were searched, it then settled, step by step, into any lower minimum that it reaches with its charge kept, either over less than 0.2 eV or, if that minimum is no hop away, by a way no higher than its lowest hop. The film wasn't annealed about it. At −2 the added O is an oxide ion like the rest, and is taken to be the one that is left over when all O are matched to the perfect film's sites by the least movement. At 0 two O are bonded, as a peroxide. The first starts lay within about 3.5 Å of the chosen O, and were followed wherever they relaxed to. The charge −1, which has one hole within 4.2 Å of the added O, was searched from their forms. A single hole counts as trapped if two atoms have at least 0.45 of its spin in r²SCAN, by Hirshfeld's moments. r²SCAN tends to spread a hole, and to distort the film too little about it. It may find none where a hybrid would, and the hybrids' single points may bind one too weakly. That, or a missed form, would make the correlation energy U too low. So a hole was also relaxed in HSE06 directly, with the metals pushed back from one O near the defect, and the spin set there. It began from r²SCAN's lowest minimum, or from the form with no hole, and r²SCAN's starts may include its result. In \"HSE06, relaxed\", levels and comparisons between sites take the lower of the two forms, unless that hole went over 4.2 Å away. Where it's over 0.1 eV the lower, those comparisons leave out the other methods' values that involve this charge, as a film's means always do. They leave out those values in every method where HSE06's hole didn't stay at the defect, and r²SCAN's lies over 0.2 eV above one that spread or went elsewhere. A hop moves the defect by over 1.5 Å, or changes which anions are bonded to each other. It keeps its charge all the way, and in r²SCAN has a barrier back of at least 0.15 eV. Ways on which the charge leaves for a band weren't aimed at, and don't count. An oxide ion often moves by pushing on the next, so any O within 3 Å of it may make that move. But where the spare's own place moves no more than 1.5 Å, it's called a rearrangement, and isn't ranked among the ion's hops. A peroxide's paths were searched without spin, so a lower one on which its two holes part would be missed. A hop's barrier is r²SCAN's highest saddle over the start, with no zero-point energy or correction for images. Where it has several, those within 0.1 eV of that one were tested too, and some lower ones, as where its prefactor is large. So was every saddle at which a peroxide's bond is over 1.6 Å long, or shared with a third O, as the hybrids raise those. Its rate adds the waiting time over any of them that lengthens the wait by a quarter or more in some method. An untested one may still be the slowest. A rate is along that one way, and counts no time in any minimum but the start. A hop's end may fall further. A single hop may be undone, so these aren't the activation energies of diffusion. Climbing-image nudged elastic bands (NEBs) ran towards the likeliest neighbouring minima. A saddle was sought at each hump, and any that converged was relaxed down both sides, until saddles, or NEBs with no hump, joined the two ends, or a few rounds had run. The lowest hops found are given, with each sort of end in turn. Rates are from harmonic transition-state theory with quantum modes and no thermal expansion, times Skodje and Truhlar's tunnelling factor for a parabolic barrier. A prefactor is one saddle's rate divided by exp(−barrier/kT), so it includes the zero-point energy, which the barrier leaves out. Every method's rate has r²SCAN's prefactor, in which any other mode within 15 cm⁻¹ of zero counts as 15. The modes are the whole cell's, at the lower cutoff. Structures and charges are r²SCAN's. A way that was still unjoined after a few rounds of NEBs was dropped, unless those put it under every joined hop, in which case more were run. In, Ga and Zn count as bonded to O, F or N within 2.65, 2.35 and 2.5 Å, and to Cl within 0.35 more. Two anions are bonded within 2.1 Å, or 2.3 with Cl. A metal's count of O leaves out an added O₂. Its bond to O is broken or made if it passes that length by 0.15 Å on both sides.", "film's_making": "The film is modelled by 8 cubic, periodic and stoichiometric cells of 168 atoms, with no surface and no hydrogen of their own. A learned potential cooled each from a melt, at 10 K/ps from 1,900 to 700 K, in a swollen box that it then released, which left it less dense, with wider voids. r²SCAN relaxed the cells to zero pressure, though a cube keeps a shear stress of about 1 GPa, and aged them: it put a vacancy (neutral, and +2) or a proton at each O, or a hydride beside each metal atom, relaxed, undid that and relaxed again, and kept any form that was over 0.04 eV lower with no O–O or metal–metal bond. A wider search can still find lower ones. A sputtered or ALD film isn't made so, and its structure may differ.", "known_errors": "At 14 sites of seven such defects in two compositions, r²SCAN's search was repeated with about twice the starts and paths. Two, of F and Cl in an O's place, found lower starts and hadn't ended. Of the others' 14 lowest barriers, eight stayed within 0.05 eV, and six fell, by 3 to 23%, so a lower hop is often missed. Converged again in cells four times as large, in r²SCAN at the lower cutoff, 13 barriers moved by 0.06 eV (root mean square; 4% of their mean), and one of them by about 20%. Another, which moves 26 atoms, didn't converge there. At the same structures, 94 r²SCAN barriers, none of them O₂'s, differed in VASP by 0.05 eV (root mean square; 4% of their mean), and the oxide ion's by 9%. Against the RPA at the same structures, 131 barriers of F, Cl, N₂ and the oxide ion differed by 8% in r²SCAN, 4% in HSE06, 5% in DD-PBE0 and 14% in HISS (root mean squares, over their mean of 1.3 eV). But 31 of a peroxide were on average 5% under the RPA's in r²SCAN, and 28% over it in HSE06, 33% in DD-PBE0 and 55% in HISS. These defects' prefactors weren't tested, and nor was the harmonic approximation.", "lab_check": "We know of no measured barrier or rate that is surely this defect's, so these values are unchecked.", "cell": {"atoms": "In24 Ga24 Zn24 O96", "side_Å": 13.43, "film's_density_g/cm³": 5.24}, "site": "cell 1, site 110, an O that was chosen at random, apart from its cell's others", "charges": [{"charge": "−2", "start": {"it_is": "an oxide ion", "its_anions": [{"atom": "O", "its_metals_(and_how_many_O_each_has)": "Zn at 1.94 Å (4 O), Zn at 1.96 Å (4 O), In at 2.04 Å (5 O)", "Bader_charge_e": -1.27}]}, "other_charges'_lowest_forms,_with_electrons_at_the_conduction_edge": {"0": {"away_Å": 4.8, "over_this_start,_with_that_move_but_no_barrier_eV": {"r²SCAN": 2.15, "HSE06": 2.63, "DD-PBE0": 3.68, "HISS": 3.45}}}, "search": "22 relaxations at neighbouring places, 32 NEBs and 32 saddles, some of which may be the same", "hops": [{"hop": "the spare oxide ion moves on", "the_spare's_place_moves,_whichever_O_takes_it,_by_Å": 1.71, "saddles_on_the_way": 2, "film's_change": {"furthest_move": "O by 1.71 Å", "move_over_0.5_Å": "5 O, 2 In and 4 Zn", "bonds_broken": "2 In–O, 1 Ga–O and 4 Zn–O", "bonds_made": "3 In–O and 2 Zn–O"}, "saddle": {"its_unstable_mode_moves_most": "In", "moving_O's_metals": "Zn at 1.89 Å (4 O), In at 2.05 Å (5 O)", "atoms_within_3.5_Å_of_the_moving_O_xyz": "O 0.00 0.00 0.00; Zn 1.44 1.17 0.38; In -1.85 0.78 0.43; In -1.16 -1.44 -2.12; O 0.57 1.95 -2.02; O -2.38 0.21 -1.57; O -1.41 0.70 2.56; O 1.92 0.67 2.33; O -1.36 -2.74 -0.53; In 0.27 -0.16 3.31; Zn -0.84 -2.96 1.30; O 0.26 -2.14 2.59; O -1.89 2.72 -0.67; Zn -0.13 3.38 -0.84", "imaginary_wavenumber_cm⁻¹": 48}, "end": {"it_is": "an oxide ion", "its_anions": [{"atom": "O", "its_metals_(and_how_many_O_each_has)": "Zn at 1.90 Å (4 O), In at 2.07 Å (6 O), In at 2.26 Å (5 O)", "Bader_charge_e": -1.27}]}, "end_over_the_start_eV": {"r²SCAN": 0.6, "HSE06": 0.69, "DD-PBE0": 0.74, "HISS": 0.85}, "barrier_eV": {"r²SCAN": 0.85, "HSE06": 0.98, "DD-PBE0": 1.04, "HISS": 1.15}, "barrier's_range_across_methods": {"eV": 0.3, "percent_of_their_mean": 30}, "zero-point_change_eV": -0.02, "other_saddles_that_slow_it": [{"over_r²SCAN's_highest_eV": {"r²SCAN": -0.09, "HSE06": -0.21, "DD-PBE0": -0.27, "HISS": -0.37}, "imaginary_wavenumber_cm⁻¹": 191, "zero-point_change_eV": 0.02, "prefactor_THz": {"100 °C": 0.49, "250 °C": 0.52, "400 °C": 0.54}}], "rates": {"100 °C": {"prefactor_THz": 1.4, "log10_of_the_rate_per_second": {"r²SCAN": 0.6, "HSE06": -1.1, "DD-PBE0": -1.9, "HISS": -3.4}, "range_in_decades": 4.0}, "250 °C": {"prefactor_THz": 1.3, "log10_of_the_rate_per_second": {"r²SCAN": 3.8, "HSE06": 2.7, "DD-PBE0": 2.1, "HISS": 1.0}, "range_in_decades": 2.8}, "400 °C": {"prefactor_THz": 1.2, "log10_of_the_rate_per_second": {"r²SCAN": 5.5, "HSE06": 4.7, "DD-PBE0": 4.3, "HISS": 3.5}, "range_in_decades": 2.1}}, "notes": ["Its rates count the other saddle given too, while the barrier and the prefactor beside them are those of r²SCAN's highest alone. A height over it is from single points at both saddles, as the search left them, with spin tested only at a narrow gap."]}, {"hop": "the spare oxide ion moves on", "the_spare's_place_moves,_whichever_O_takes_it,_by_Å": 1.73, "saddles_on_the_way": 2, "film's_change": {"furthest_move": "O by 1.73 Å", "move_over_0.5_Å": "7 O, 1 In and 4 Zn", "bonds_broken": "2 In–O, 1 Ga–O and 4 Zn–O", "bonds_made": "3 In–O and 1 Zn–O"}, "saddle": {"its_unstable_mode_moves_most": "In", "moving_O's_metals": "Zn at 1.98 Å (4 O), Zn at 1.99 Å (4 O), In at 2.14 Å (5 O)", "atoms_within_3.5_Å_of_the_moving_O_xyz": "O 0.00 0.00 0.00; Zn -0.13 1.97 0.20; Zn 1.31 0.17 -1.49; In 1.20 -0.10 1.77; O 1.76 1.86 -0.53; O -0.55 1.68 2.28; In -2.11 -0.52 -2.27; O 2.21 -1.50 -1.74; O 2.43 -1.76 1.26; O -1.68 -1.66 2.30; O -1.31 2.28 -2.09", "imaginary_wavenumber_cm⁻¹": 45}, "end": {"it_is": "an oxide ion", "its_anions": [{"atom": "O", "its_metals_(and_how_many_O_each_has)": "Zn at 2.05 Å (4 O), In at 2.10 Å (4 O), Zn at 2.14 Å (4 O), In at 2.31 Å (5 O)", "Bader_charge_e": -1.28}]}, "end_over_the_start_eV": {"r²SCAN": 0.48, "HSE06": 0.37, "DD-PBE0": 0.32, "HISS": 0.21}, "barrier_eV": {"r²SCAN": 1.06, "HSE06": 1.15, "DD-PBE0": 1.2, "HISS": 1.25}, "barrier's_range_across_methods": {"eV": 0.19, "percent_of_their_mean": 16}, "zero-point_change_eV": -0.03, "rates": {"100 °C": {"prefactor_THz": 75.0, "log10_of_the_rate_per_second": {"r²SCAN": -0.5, "HSE06": -1.7, "DD-PBE0": -2.3, "HISS": -3.0}, "range_in_decades": 2.5}, "250 °C": {"prefactor_THz": 73.0, "log10_of_the_rate_per_second": {"r²SCAN": 3.6, "HSE06": 2.8, "DD-PBE0": 2.3, "HISS": 1.8}, "range_in_decades": 1.8}, "400 °C": {"prefactor_THz": 72.0, "log10_of_the_rate_per_second": {"r²SCAN": 5.9, "HSE06": 5.2, "DD-PBE0": 4.9, "HISS": 4.5}, "range_in_decades": 1.4}}, "notes": ["At the saddle, relaxing in HSE06 led to another structure, with a move of 0.6 Å, so that has no value.", "At the end, relaxing in HSE06 led to another structure, with a move of 0.5 Å, so that has no value."]}], "barriers_of_the_other_hops_that_were_found,_in_r²SCAN_at_the_lower_cutoff_eV": [1.43], "notes": ["At the start, relaxing in HSE06 led to another structure, with a move of 0.7 Å, so that has no value."]}, {"charge": "0", "start": {"it_is": "a peroxide ion", "bonds": ["O–O at 1.469 Å"], "its_anions": [{"atom": "O", "its_metals_(and_how_many_O_each_has)": "Ga at 1.91 Å (4 O), In at 2.23 Å (6 O)", "Bader_charge_e": -0.71}, {"atom": "O", "its_metals_(and_how_many_O_each_has)": "In at 2.16 Å (4 O), Ga at 2.32 Å (5 O), In at 2.33 Å (5 O)", "Bader_charge_e": -0.72}]}, "other_charges'_lowest_forms,_with_electrons_at_the_conduction_edge": {"−1": {"away_Å": 5.1, "over_this_start,_with_that_move_but_no_barrier_eV": {"HSE06, relaxed": -1.34}}, "−2": {"away_Å": 4.8, "over_this_start,_with_that_move_but_no_barrier_eV": {"r²SCAN": -2.15, "HSE06": -2.63, "DD-PBE0": -3.68, "HISS": -3.45}}}, "search": "36 relaxations at neighbouring places, 18 NEBs and 23 saddles, some of which may be the same", "hops": [{"hop": "the O–O bond passes to another pair of O", "saddles_on_the_way": 2, "film's_change": {"furthest_move": "O by 2.31 Å", "move_over_0.5_Å": "4 O", "bonds_broken": "2 In–O, 2 Ga–O and 1 Zn–O", "bonds_made": "2 In–O and 3 Ga–O"}, "saddle": {"its_unstable_mode_moves_most": "O", "bonds": ["O–O at 1.896 Å", "O–O at 1.954 Å"], "its_anions": [{"atom": "O", "its_metals_(and_how_many_O_each_has)": "Ga at 1.89 Å (5 O), Zn at 1.98 Å (5 O), Ga at 2.30 Å (5 O)", "Bader_charge_e": -0.96}, {"atom": "O", "its_metals_(and_how_many_O_each_has)": "Ga at 1.88 Å (4 O), In at 2.21 Å (5 O), In at 2.24 Å (6 O)", "Bader_charge_e": -1.09}, {"atom": "O", "its_metals_(and_how_many_O_each_has)": "Ga at 1.84 Å (5 O), Ga at 2.01 Å (5 O)", "Bader_charge_e": -0.72}], "moving_O's_metals": "Ga at 1.84 Å (5 O), Ga at 2.01 Å (5 O)", "atoms_within_3.5_Å_of_the_moving_O_xyz": "O 0.00 0.00 0.00; Ga -1.38 1.11 0.52; O 0.71 0.96 1.48; O -0.60 -0.63 -1.75; Ga 1.98 0.14 0.35; O 2.25 -0.74 -1.36; O -2.97 0.49 -0.27; In 0.91 -2.26 -2.00; O -1.35 2.88 0.04; O 0.28 -3.20 -0.07; O 2.69 -1.27 1.33; O -1.89 1.42 2.28; Ga -2.00 -1.88 -1.88; In 0.26 0.77 -3.24; Zn -0.15 0.77 3.25; O 1.13 2.40 -2.21", "imaginary_wavenumber_cm⁻¹": 256}, "end": {"it_is": "a peroxide ion", "bonds": ["O–O at 1.539 Å"], "its_anions": [{"atom": "O", "its_metals_(and_how_many_O_each_has)": "Ga at 1.86 Å (4 O), Ga at 1.96 Å (5 O)", "Bader_charge_e": -0.75}, {"atom": "O", "its_metals_(and_how_many_O_each_has)": "Ga at 1.99 Å (5 O), Zn at 2.01 Å (4 O)", "Bader_charge_e": -0.69}]}, "end_over_the_start_eV": {"r²SCAN": 0.68, "HSE06": 0.64, "DD-PBE0": 0.61, "HISS": 0.59, "HSE06, relaxed": 0.64}, "barrier_eV": {"r²SCAN": 1.18, "HSE06": 1.51, "DD-PBE0": 1.62, "HISS": 1.8, "HSE06, relaxed": 1.52}, "barrier's_range_across_methods": {"eV": 0.62, "percent_of_their_mean": 41}, "zero-point_change_eV": -0.02, "rates": {"100 °C": {"prefactor_THz": 11.0, "log10_of_the_rate_per_second": {"r²SCAN": -2.8, "HSE06": -7.4, "DD-PBE0": -8.9, "HISS": -11.2, "HSE06, relaxed": -7.5}, "range_in_decades": 8.4}, "250 °C": {"prefactor_THz": 10.0, "log10_of_the_rate_per_second": {"r²SCAN": 1.7, "HSE06": -1.6, "DD-PBE0": -2.6, "HISS": -4.3, "HSE06, relaxed": -1.6}, "range_in_decades": 6.0}, "400 °C": {"prefactor_THz": 9.9, "log10_of_the_rate_per_second": {"r²SCAN": 4.2, "HSE06": 1.7, "DD-PBE0": 0.8, "HISS": -0.5, "HSE06, relaxed": 1.6}, "range_in_decades": 4.7}}}], "barriers_of_the_other_hops_that_were_found,_in_r²SCAN_at_the_lower_cutoff_eV": [1.38, 1.48, 1.48, 1.79, 2.08, 2.11], "notes": ["In r²SCAN, HSE06, DD-PBE0, HISS and relaxed HSE06, another charge's lowest form lies under the top of every hop that was found, so it may sooner change its charge in a film that has free electrons. Doing so in place may take more."]}], "note_on_the_runs": "A run of rough relaxations has up to four, with the time of all and the steps of the longest.", "run_times": ["rough r²SCAN relaxations of a search, in our DFT code, 15 runs (169 atoms): 419 to 2,005 s each on 4 vCPUs (AMD EPYC, Intel Xeon).", "rough r²SCAN bands, with their saddles and descents, in our DFT code, 50 runs (169 atoms): 197 to 11,883 s each on 4 vCPUs (AMD EPYC, AMD EPYC 9755, Intel Xeon).", "r²SCAN saddle search and single point, in our DFT code, 3 runs (169 atoms): 219 to 413 s each on 8 vCPUs (AMD EPYC).", "single points in HSE06, DD-PBE0, HISS, with the search for lower states, in our DFT code, 6 runs (169 atoms): 42 to 55 s each on one H100.", "HSE06 saddle search and single point, in our DFT code, 3 runs (169 atoms): 34 to 70 s each on one H100.", "r²SCAN relaxation and single point, in our DFT code, 3 runs (169 atoms): 207 to 311 s each on 8 vCPUs (AMD EPYC, AMD EPYC 9755).", "HSE06 relaxation and single point, in our DFT code, 3 runs (169 atoms): 25 to 26 s each on one H100.", "the whole cell's rough r²SCAN force constants, by finite differences, in our DFT code, 6 runs (169 atoms): 174 to 210 s each on one H100.", "single points in r²SCAN, HSE06, DD-PBE0, HISS, with the search for lower states, in our DFT code, 2 runs (169 atoms): 47 to 48 s each on one H100."]}